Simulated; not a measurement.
{"reaction": "Hf(N(CH3)2)3Cp + SiH3OH → Hf(N(CH3)2)3(OSiH3) + CpH", "site": "SiH3OH stands for a lone silanol, in its smallest model. The surface is silica.", "what": "Exchange. It breaks Hf–C and H–O, and makes Hf–O and H–C.", "abbreviations": {"CpH": "cyclopentadiene, C5H6", "Cp": "cyclopentadienyl, C5H5"}, "about": "In area-selective deposition, unwanted growth often starts at a few sites or flaws of the surface that should stay bare. This is one first reaction at such a site, of a precursor, a fragment of one, an inhibitor, a co-reactant or a by-product. The second reactant is a small molecule that stands for one site of a surface, and its other groups only cap the bonds that would go on into the solid. It's free in the gas, so it lacks the solid's stiffness, crowding and neighbouring sites, and a cap that bends round and binds can set a value or a trend. Each molecule is taken as a monomer, though some dimerise, as many of Al's do. The entropies and rates are those of two free molecules, so they don't give a chance of sticking to a surface. The reaction was listed by rule, so the same pair may react faster in another way, and its molecules may never have been made. A complex may be held by a cap, and needn't be the lowest. Formulas show which atoms were joined at the start, and no multiple bonds.", "method": {"program": "PySCF 2.15.1, in Gaussian basis sets with density fitting. Elements beyond Kr have scalar-relativistic core potentials, and lighter ones no relativity.", "search": "The learned potential OrbMol-v2 searched each molecule's shapes, conformers and spins. It sought the path from random guesses with the bonds half made, and by drawing the free molecules together, and followed each saddle down on both sides. Isomers of one complex are taken to interconvert freely.", "structures": "The lowest few forms of each molecule and the lowest path's saddles were relaxed in ωB97X-D3(BJ), in def2-TZVP with def2-SVP on C and H. So were that path's intermediates, and the reactants' complex and the deepest one where the potential binds them by over 34 kJ/mol, in one whole spin. That functional also gave the harmonic vibrations (by finite differences), the dipoles, the Mayer bond orders and the Hirshfeld charges, whose free atoms are spherical, spin-restricted Hartree–Fock ones.", "energies": "Single points on those structures in def2-TZVPD, with no counterpoise correction. ωB97M-V is the main method, and each molecule has the spin that is lowest in it. Open shells are unrestricted, and so is a singlet saddle, pair's complex or molecule with a partly filled d shell, where ωB97X-D3(BJ) finds that lower. Those states were tested for stability only in that functional, from which the others start. The d⁰ molecules of Cr, Ru and Os were tested too, unless a doubt says otherwise, but are taken as open shells only where all four functionals prefer that by 8 kJ/mol or more, since exact exchange favours it. Other singlet molecules are restricted and untested. r²SCAN has no exact exchange, and usually puts barriers too low. Spin–orbit coupling is left out, but for the levels of free O, OH and halogen atoms, which are from separate first-order PBE0 runs in our DFT code.", "thermal_terms": "Ideal gases at 1 bar, of rigid rotors with unscaled harmonic vibrations, each in one conformer. The entropy of modes under about 100 cm⁻¹ is damped by Grimme's formula. All the methods share these terms.", "rates": "Transition-state theory from the free reactants over each saddle, with Eckart's tunnelling. That is in series with their meeting, as hard spheres 5 Å across, and with the products' parting, by detailed balance with such a meeting (or for a single product, with its falling apart at kT/h). They're forward rates, in the limit of high pressure, with any complex in a steady state. An error of 10 kJ/mol changes one eightfold at 300 °C. The shared entropies' error can be tenfold too, and isn't in the spread."}, "known_errors": ["Against measurements on small molecules, ωB97M-V missed three of our five marks. Its reaction enthalpies are off by 7 kJ/mol on average (8%) in 27 cases with no transition metal, which passed, and by 20 (24%) in 14 with one, which missed. Its 16 rates of abstraction are off threefold on average, which passed. Its 12 other rates are off twentyfold, and their changes between like cases by 106%, which missed. The worst are its only two of transition metals: Ti(NMe2)4 with NH3 is ten million times too slow, for no known reason, and Fe(CO)4 with H2, which changes spin, 20,000 times too fast. Its 20 activation energies are off by 7 kJ/mol (42%), which missed. In that order CCSD(T), which lacks that Ti case, is off by 6%, 16%, elevenfold, eightfold and 21%. Four more cases have no calculated rate. Nearly all the rates are of silanes and germanes, and none is of Mo, W, Ru, Rh or Ir, nor of an exchange between centres, a silylation, an addition to an oxo or a transfer of O.", "In 47 random cases with a rate, most of them small, a separate search from other random starts gave one over ten times higher in 1 (2%), by 300,000 times, and over ten times lower in 2.", "DFT refines only the potential's lowest saddle for a stage, unless that fails. ", "No site's model was checked against a measurement on a surface. So a small difference between two sites may be chance."], "molecules": {"Hf(N(CH3)2)3Cp": {"spin": "singlet", "reacting_bonds": ["Hf–C 2.51 Å, order 0.35; summed over that group's 5 donor atoms, 1.60"], "charges_e": ["Hf +0.63"], "dipole_D": 0.23, "symmetry_number": 1}, "SiH3OH": {"spin": "singlet", "reacting_bonds": ["H–O 0.96 Å, order 0.94"], "dipole_D": 1.35, "symmetry_number": 1}, "Hf(N(CH3)2)3(OSiH3)": {"spin": "singlet", "reacting_bonds": ["Hf–O 1.98 Å, order 0.93"], "charges_e": ["Hf +0.75"], "dipole_D": 1.68, "symmetry_number": 3}, "CpH": {"spin": "singlet", "reacting_bonds": ["H–C 1.11 Å, order 0.92"], "dipole_D": 0.49, "symmetry_number": 2}}, "reaction_enthalpy_at_298_K_kJ_mol": {"ωB97M-V": -13.0, "PW6B95-D3(BJ)": -7.5, "PBE0-D3(BJ)": -14.8, "r²SCAN-D4": -20.7, "range": "13.2 kJ/mol, 94% of their mean size", "signs": "agree"}, "of_which_zero_point_kJ_mol": -3.6, "reaction_entropy_at_298_K_J_mol_K": 32.1, "ωB97M-V_reaction_free_energy_at_1_bar_kJ_mol": {"100 °C": -23.9, "200 °C": -25.5, "300 °C": -26.7, "400 °C": -27.6}, "paths": [{"whole_spin": "singlet", "tries": 224, "path": "The lowest found. A lower one may exist.", "stages": [{"saddle_between": "the reactants' complex and the products' complex, by descents on the potential, whose saddle is like this one", "imaginary_mode_cm-1": "1119i", "enthalpy_over_the_free_reactants_at_298_K_kJ_mol": {"ωB97M-V": 45.9, "PW6B95-D3(BJ)": 49.4, "PBE0-D3(BJ)": 36.9, "r²SCAN-D4": 25.8, "range": "23.6 kJ/mol, 60% of their mean size", "signs": "agree"}, "of_which_zero_point_kJ_mol": -8.2, "entropy_at_298_K_J_mol_K": -181.0, "parting": ["Hf–C 2.67 Å, order 0.30; summed over that group's 5 donor atoms, 0.76", "H–O 1.30 Å, order 0.31"], "forming": ["Hf–O 2.16 Å, order 0.51", "H–C 1.33 Å, order 0.54"], "charge_on_the_first_reactants_atoms_e": 0.11, "structure_Å": "Hf 0.00 0.00 0.00; C 2.68 -1.55 -0.28; H 3.17 -2.22 0.46; H 2.01 -2.17 -0.89; H 3.47 -1.15 -0.94; N 1.94 -0.49 0.38; C 2.78 0.36 1.20; H 2.17 1.13 1.70; H 3.56 0.88 0.61; H 3.30 -0.21 2.00; C 1.53 1.79 -2.08; H 2.32 1.56 -1.36; H 1.91 1.53 -3.09; H 1.36 2.89 -2.07; N 0.32 1.05 -1.76; C -0.72 1.29 -2.73; H -0.40 1.03 -3.76; H -1.61 0.69 -2.51; H -1.04 2.36 -2.76; C -1.97 -2.40 -0.18; H -1.63 -3.44 -0.02; H -2.90 -2.45 -0.79; H -2.24 -1.98 0.80; N -0.96 -1.59 -0.83; C -0.63 -2.10 -2.15; H -1.53 -2.13 -2.81; H -0.24 -3.14 -2.10; H 0.12 -1.47 -2.63; C -0.49 2.49 0.98; H 0.28 2.97 0.37; C -0.50 2.36 2.35; H 0.30 2.65 3.03; C -1.71 1.66 2.74; H -2.12 1.65 3.75; C -2.50 1.52 1.54; H -3.49 1.06 1.48; C -1.75 1.96 0.46; H -2.08 2.00 -0.58; O -0.56 -0.55 2.01; H -1.17 0.46 2.56; Si 0.25 -1.75 2.79; H 1.52 -1.25 3.38; H -0.60 -2.25 3.90; H 0.54 -2.88 1.87"}], "lowest_complexes_found": [{"what": "the reactants' complex", "enthalpy_over_the_free_reactants_at_298_K_kJ_mol": {"ωB97M-V": -59.2, "PW6B95-D3(BJ)": -59.1, "PBE0-D3(BJ)": -51.6, "r²SCAN-D4": -51.2, "range": "8.0 kJ/mol, 14% of their mean size", "signs": "agree"}, "entropy_at_298_K_J_mol_K": -225.7, "parting": ["Hf–C 2.50 Å, order 0.38; summed over that group's 5 donor atoms, 1.76", "H–O 0.96 Å, order 0.93"], "forming": ["Hf–O 2.26 Å, order 0.37", "H–C 3.21 Å, order 0.00"], "other_bonds_between_the_two": ["N–Si 1.98 Å, order 0.62"], "charge_on_the_first_reactants_atoms_e": 0.14}]}], "rates": {"°C": [100, 200, 300, 400], "log10_rate_constant_cm3_per_molecule_and_s": {"ωB97M-V": [-22.0, -20.6, -19.7, -19.0], "PW6B95-D3(BJ)": [-22.5, -21.0, -20.0, -19.3], "PBE0-D3(BJ)": [-20.7, -19.7, -18.9, -18.3], "r²SCAN-D4": [-19.2, -18.4, -17.9, -17.5], "range": [3.3, 2.6, 2.1, 1.8]}, "ωB97M-V_log10_chance_per_collision": [-12.5, -11.2, -10.3, -9.7], "ωB97M-V_limited_at_300_°C_by": "a saddle", "ωB97M-V_tunnelling_factor_at_the_highest_saddle": [2.4, 1.7, 1.4, 1.3]}, "run_times": ["search over shapes, conformers and spins, with the learned potential OrbMol-v2, 2 runs (33 to 38 atoms): 141 to 230 s each on 16 vCPUs (AMD EPYC).", "ωB97X-D3(BJ) relaxations and vibrations, and single points in four functionals, in PySCF, 2 runs (33 to 38 atoms): 3,559 to 7,710 s each on 16 vCPUs (AMD EPYC).", "search over shapes, conformers and spins, with the learned potential OrbMol-v2, 2 runs (6 to 11 atoms): 14 to 20 s each on 4 vCPUs (AMD EPYC).", "ωB97X-D3(BJ) relaxations and vibrations, and single points in four functionals, in PySCF, 2 runs (6 to 11 atoms): 55 to 154 s each on 4 vCPUs (AMD EPYC).", "search for a reaction's path, with the learned potential OrbMol-v2 (44 atoms): 1,815 s on 16 vCPUs (Intel Xeon).", "ωB97X-D3(BJ) saddle search and vibrations, and single points in four functionals, in PySCF (44 atoms): 8,872 s on 32 vCPUs (AMD EPYC).", "ωB97X-D3(BJ) relaxation of a complex, its vibrations, and single points in four functionals, in PySCF (44 atoms): 10,454 s on 32 vCPUs (AMD EPYC).", "search for a reaction's path, with the learned potential OrbMol-v2 (44 atoms): 2,087 s on 32 vCPUs (AMD EPYC)."]}